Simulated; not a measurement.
{"reaction": "SiF3NH2 + NH3 → SiF2(NH2)2 + HF", "what": "Protolysis in the gas: the NH2 of NH3 takes the place of F on Si, and that leaves with its H.", "about": "One reaction of two uncharged molecules in the gas. The first is a precursor for atomic layer or chemical vapour deposition, a fragment of one or the product of its earlier exchanges, and the other a co-reactant, etchant, by-product or radical that it may meet. Such reactions run where doses overlap, and are only analogues of those on a surface. The reaction was listed by rule, so the same pair may react faster in another way, and its molecules may never have been made. Each is taken as a monomer, though some, such as BH3 and many of Al's, dimerise. Formulas show which atoms are joined, and no multiple bonds.", "method": {"program": "PySCF 2.15.1, in Gaussian basis sets with density fitting. Elements beyond Kr have scalar-relativistic core potentials, and lighter ones no relativity.", "search": "The learned potential OrbMol-v2 searched each molecule's shapes, conformers and spins. It sought the path from random guesses with the bonds half made, and by drawing the free molecules together, and followed each saddle down on both sides. Isomers of one complex are taken to interconvert freely.", "structures": "The lowest few forms of each molecule and the lowest path's saddles were relaxed in ωB97X-D3(BJ), in def2-TZVP with def2-SVP on C and H. So were that path's intermediates, and the reactants' complex and the deepest one where the potential binds them by over 34 kJ/mol, in one whole spin. That functional also gave the harmonic vibrations (by finite differences), the dipoles, the Mayer bond orders and the Hirshfeld charges, whose free atoms are spherical, spin-restricted Hartree–Fock ones.", "energies": "Single points on those structures in def2-TZVPD, with no counterpoise correction. ωB97M-V is the main method, and each molecule has the spin that is lowest in it. Open shells are unrestricted, and so is a singlet saddle, pair's complex or molecule with a partly filled d shell, where ωB97X-D3(BJ) finds that lower. Those states were tested for stability only in that functional, from which the others start. The d⁰ molecules of Cr, Ru and Os were tested too, unless a doubt says otherwise, but are taken as open shells only where all four functionals prefer that by 8 kJ/mol or more, since exact exchange favours it. Other singlet molecules are restricted and untested. r²SCAN has no exact exchange, and usually puts barriers too low. Spin–orbit coupling is left out, but for the levels of free O, OH and halogen atoms, which are from separate first-order PBE0 runs in our DFT code.", "CCSD(T)": "On restricted Hartree–Fock orbitals with a frozen core, in def2-TZVPP, plus MP2's change on going to def2-QZVPP. It isn't extrapolated to a complete basis. Transition metals' outer s and p shells, and the d shells of Ga to Br and In to I, are correlated in these valence bases with no counterpoise correction, which overbinds their saddles and complexes (by up to 26 kJ/mol, or 39%, in a few tests in MP2).", "thermal_terms": "Ideal gases at 1 bar, of rigid rotors with unscaled harmonic vibrations, each in one conformer. The entropy of modes under about 100 cm⁻¹ is damped by Grimme's formula. All the methods share these terms.", "rates": "Transition-state theory from the free reactants over each saddle, with Eckart's tunnelling. That is in series with their meeting, as hard spheres 5 Å across, and with the products' parting, by detailed balance with such a meeting (or for a single product, with its falling apart at kT/h). They're forward rates, in the limit of high pressure, with any complex in a steady state. An error of 10 kJ/mol changes one eightfold at 300 °C. The shared entropies' error can be tenfold too, and isn't in the spread."}, "known_errors": ["Against measurements on small molecules, ωB97M-V missed three of our five marks. Its reaction enthalpies are off by 7 kJ/mol on average (8%) in 27 cases with no transition metal, which passed, and by 20 (24%) in 14 with one, which missed. Its 16 rates of abstraction are off threefold on average, which passed. Its 12 other rates are off twentyfold, and their changes between like cases by 106%, which missed. The worst are its only two of transition metals: Ti(NMe2)4 with NH3 is ten million times too slow, for no known reason, and Fe(CO)4 with H2, which changes spin, 20,000 times too fast. Its 20 activation energies are off by 7 kJ/mol (42%), which missed. In that order CCSD(T), which lacks that Ti case, is off by 6%, 16%, elevenfold, eightfold and 21%. Four more cases have no calculated rate. Nearly all the rates are of silanes and germanes, and none is of Mo, W, Ru, Rh or Ir, nor of an exchange between centres, a silylation, an addition to an oxo or a transfer of O.", "In 47 random cases with a rate, most of them small, a separate search from other random starts gave one over ten times higher in 1 (2%), by 300,000 times, and over ten times lower in 2.", "DFT refines only the potential's lowest saddle for a stage, unless that fails. "], "molecules": {"SiF3NH2": {"spin": "singlet", "reacting_bonds": ["Si–F 1.58 Å, order 1.16"], "charges_e": ["Si +0.61"], "dipole_D": 2.86, "symmetry_number": 1}, "NH3": {"spin": "singlet", "reacting_bonds": ["H–N 1.01 Å, order 1.00"], "dipole_D": 1.7, "symmetry_number": 3}, "SiF2(NH2)2": {"spin": "singlet", "reacting_bonds": ["Si–N 1.69 Å, order 1.26"], "charges_e": ["Si +0.55"], "dipole_D": 2.51, "symmetry_number": 2}, "HF": {"spin": "singlet", "reacting_bonds": ["H–F 0.93 Å, order 0.97"], "dipole_D": 1.9, "symmetry_number": 1}}, "reaction_enthalpy_at_298_K_kJ_mol": {"ωB97M-V": 70.8, "PW6B95-D3(BJ)": 72.3, "PBE0-D3(BJ)": 67.5, "r²SCAN-D4": 76.0, "CCSD(T)": 73.6, "range": "8.5 kJ/mol, 12% of their mean size", "signs": "agree"}, "of_which_zero_point_kJ_mol": -2.5, "reaction_entropy_at_298_K_J_mol_K": -14.0, "ωB97M-V_reaction_free_energy_at_1_bar_kJ_mol": {"100 °C": 75.7, "200 °C": 76.5, "300 °C": 76.9, "400 °C": 77.1}, "paths": [{"whole_spin": "singlet", "tries": 240, "path": "The lowest found. A lower one may exist.", "stages": [{"saddle_between": "the reactants' complex and the products' complex, by descents in DFT", "imaginary_mode_cm-1": "716i", "enthalpy_over_the_free_reactants_at_298_K_kJ_mol": {"ωB97M-V": 81.9, "PW6B95-D3(BJ)": 84.2, "PBE0-D3(BJ)": 74.3, "r²SCAN-D4": 73.7, "CCSD(T)": 96.5, "range": "22.8 kJ/mol, 28% of their mean size", "signs": "agree"}, "of_which_zero_point_kJ_mol": 3.7, "entropy_at_298_K_J_mol_K": -167.1, "parting": ["Si–F 2.17 Å, order 0.38", "H–N 1.24 Å, order 0.51"], "forming": ["Si–N 1.81 Å, order 0.92", "H–F 1.18 Å, order 0.44"], "charge_on_the_first_reactants_atoms_e": -0.23, "structure_Å": "N 0.00 0.00 0.00; H 0.39 -0.75 -0.55; H 0.32 0.05 0.95; Si -0.82 1.27 -0.72; F -0.19 2.70 -1.03; F -0.94 1.99 1.32; F -1.01 0.70 -2.22; N -2.54 1.56 -0.24; H -3.01 2.29 -0.77; H -2.02 1.89 0.83; H -3.12 0.73 -0.23"}], "lowest_complexes_found": [{"what": "the products' complex", "enthalpy_over_the_free_reactants_at_298_K_kJ_mol": {"ωB97M-V": 36.9, "PW6B95-D3(BJ)": 39.9, "PBE0-D3(BJ)": 29.5, "r²SCAN-D4": 36.2, "range": "10.4 kJ/mol, 29% of their mean size", "signs": "agree"}, "entropy_at_298_K_J_mol_K": -141.2, "parting": ["Si–F 3.33 Å, order 0.03", "H–N 1.72 Å, order 0.13"], "forming": ["Si–N 1.73 Å, order 1.12", "H–F 0.96 Å, order 0.87"], "charge_on_the_first_reactants_atoms_e": -0.15}]}], "rates": {"°C": [100, 200, 300, 400], "log10_rate_constant_cm3_per_molecule_and_s": {"ωB97M-V": [-26.4, -23.8, -22.1, -20.9], "PW6B95-D3(BJ)": [-26.8, -24.1, -22.3, -21.0], "PBE0-D3(BJ)": [-25.4, -23.0, -21.4, -20.3], "r²SCAN-D4": [-25.3, -23.0, -21.4, -20.2], "CCSD(T)": [-28.5, -25.5, -23.4, -22.0], "range": [3.2, 2.5, 2.0, 1.8]}, "ωB97M-V_log10_chance_per_collision": [-17.2, -14.7, -13.0, -11.8], "ωB97M-V_limited_at_300_°C_by": "a saddle", "ωB97M-V_tunnelling_factor_at_the_highest_saddle": [1.4, 1.2, 1.2, 1.1]}, "run_times": ["search over shapes, conformers and spins, with the learned potential OrbMol-v2, 4 runs (2 to 9 atoms): 12 to 25 s each on 4 vCPUs (AMD EPYC, Intel Xeon).", "ωB97X-D3(BJ) relaxations and vibrations, and single points in four functionals, in PySCF, 2 runs (7 to 9 atoms): 105 to 242 s each on 8 vCPUs (AMD EPYC).", "ωB97X-D3(BJ) relaxations and vibrations, and single points in four functionals, in PySCF, 2 runs (2 to 4 atoms): 10 to 16 s each on 4 vCPUs (AMD EPYC).", "search for a reaction's path, with the learned potential OrbMol-v2, 2 runs (11 atoms): 230 to 325 s each on 16 vCPUs (AMD EPYC).", "ωB97X-D3(BJ) saddle search and vibrations, and single points in four functionals, in PySCF (11 atoms): 543 s on 8 vCPUs (AMD EPYC).", "ωB97X-D3(BJ) relaxation of a complex, its vibrations, and single points in four functionals, in PySCF (11 atoms): 287 s on 8 vCPUs (AMD EPYC).", "CCSD(T) in a triple-zeta basis, and MP2 in that and a quadruple-zeta one, in PySCF (11 atoms): 950 s on 16 vCPUs (AMD EPYC).", "CCSD(T) in a triple-zeta basis, and MP2 in that and a quadruple-zeta one, in PySCF, 2 runs (7 to 9 atoms): 155 to 172 s each on 8 vCPUs (AMD EPYC, Intel Xeon).", "CCSD(T) in a triple-zeta basis, and MP2 in that and a quadruple-zeta one, in PySCF, 2 runs (2 to 4 atoms): 4 to 8 s each on 4 vCPUs (AMD EPYC)."]}